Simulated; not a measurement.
{"formula": "BaSr4Co2N4", "space_group": "P4/ncc", "property": "altermagnetism and spin splitting", "method": {"name": "r²SCAN", "program": "dft", "known_error": "Its classing of a given order agreed with a second analysis for all 137 antiferromagnets in our tests, so it is as sure as the calculated order and structure."}, "notes": ["The remaining notes are on the crystal's structure and ground state.", "r²SCAN can choose the wrong magnetic order, or give one to a crystal that really has none."], "caution": "Some of these results are doubtful; see the notes after them.", "values": {"is_altermagnet": false, "largest_spin_moment_within_a_sphere_μB": 1.59, "best_other_order_less_best_altermagnet_meV_per_magnetic_atom": -0.3}, "structure": {"origin_choice": 2, "cell": {"a": 8.799, "c": 12.404}, "sites": [["Ba", "4c", 0.25, 0.25, 0.1573], ["Sr", "16g", 0.0802, 0.6314, 0.0984], ["Co", "8f", 0.0919, 0.9081, 0.25], ["N", "16g", 0.0576, 0.6354, 0.8887]], "relaxed_in": "r²SCAN", "starting_structure": "a guess, made by putting other elements into another crystal's structure, and relaxing or resizing it with learned potentials"}, "ground_state": {"method": "r²SCAN", "program": "dft", "energy_above_hull_meV_per_atom": 0, "magnetic_order": "antiferromagnetic"}, "notes_on_the_results": {"notes": ["In the calculated order, spins are parallel out to 3.94 Å, and opposed in all of the Co–Co pairs at 4.69 Å and in all at 6.61 Å. The real crystal's pattern can be another.", "It isn't an altermagnet, since an inversion takes one spin's atoms to the other's, which makes the two spins' bands the same at every k-point. Of the orders that were searched, the best altermagnet lies within 1 meV per Co of it, which is too close to rank. That compares the best order of each sort on the structure and k-points of the search's rougher runs, and so leaves out what each gains by relaxing.", "The remaining notes are on the crystal's structure and ground state.", "Without a U, the gap in r²SCAN of a compound with moments on an open d shell can be several times too narrow."]}}